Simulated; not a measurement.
{"property": "local vibrational modes of a defect", "host": "wurtzite GaN", "formula": "GaN", "defect": "In on a site of Ga paired with an interstitial H", "symbol": "In_Ga–H_i", "charge": "+1", "space_group_of_the_host": "P6_3mc", "series": ["Local modes of an interstitial H paired with another defect, in wurtzite GaN", "Local modes of In_Ga–H_i in wurtzite GaN, by charge", "Local modes of In_Ga–H_i(+1) across hosts"], "method": "Every value is calculated by DFT, and not measured, in the plane-wave PAW program VASP 6.6.1, and is in the meta-GGA r²SCAN unless it's under another method's name. The cell has 72 sites, on the lattice of r²SCAN in our DFT code, with one mean-value k-point, a cutoff of 500 eV and the PAW files Ga_d_GW, H_GW, In_d and N_GW_new. Its charge has a uniform background, and its forces no correction for that. Each run began with a rough one in PBEsol, from neutral atoms, whose mismatch in charge can set off a BRMIX warning there. The form and spin that it starts from were the lowest at this charge in HSE06, in a search of many sites, shapes and spins in our DFT code, on an earlier build, in which this charge is stable for some Fermi levels. That leaves out states whose carrier spreads into the host's bands. Such a search misses a lower form in about 4% of cases. r²SCAN relaxed that start, and moved the light atom (H#1) by ±0.02 Å along three axes. The other force constants began as the perfect supercell's in r²SCAN, with guessed springs for new bonds. Those that a local mode needs were then calculated, by further moves along it, until at least 95% of it lay along calculated moves. That analysis is by our own code. To compare methods, the screened hybrid HSE06 and the GGAs PBEsol and RPBE were each set to relax the defect in that cell, and to move it there along the highest of those modes, up to three (only the highest of a degenerate set), allowing for a small change in their shape. As a check, r²SCAN did the same in a larger cell, of 156 sites. All keep that one lattice. Each method's own would change its values. A stretch's anharmonic levels solve Schrödinger's equation on r²SCAN's curve along that mode alone. That leaves out its coupling to bends, rotation and the neighbours' own motion, which matters most for H between two atoms or in a strong hydrogen bond. There is no dispersion term, spin–orbit coupling, temperature or zero-point expansion of the lattice.", "lab_check": "For modes of H, r²SCAN passed a check against 43 measured lines, mostly stretches, in Si, Ge, III–V and II–VI compounds and oxides. Taking the anharmonic fundamental where one is given, it was 3.3% off on average and 12% at worst, and its changes between defects in one host were 15% off, with the right sign in all 61 that were over 3%. Ten of those stretches have only a harmonic value, which was 5% too high on average. With the same anharmonic shifts, HSE06 was about 4% off (mostly too high), PBEsol 6% (mostly too low) and RPBE 3%. Over both H and heavier atoms, 45 isotope shifts were 4.6% off. Most of the measured lines were read in abstracts, reviews and tables, and no mode in a gap of the host's bands was among them.", "known_error": "In 95 defects in oxides, nitrides and other crystals with wide gaps, a cell of about twice this size changed local modes by 0.5% on average and 2.6% at most, but for one that relaxed otherwise. A 2×2×2 k-mesh changed those of about 120 defects by 0.2% on average and 3% at most. Harder PAW files at 950 eV changed 115 defects' modes by 0.5% on average and 7% at most. Moving every atom changed three defects' by at most 0.2%. A mode near a band's edge can count as local in one cell and not in another, and one can be missed if it's weakly localised, above all in a gap, or if it lies mostly on a displaced neighbour. Under 1,000 cm⁻¹ HSE06's values, which come from its forces, are now and then rough. ", "definitions": "A local mode here lies outside the perfect crystal's phonon bands (over 1% above their top, or in a gap and 2.5% clear of them), and has at least 30% of its kinetic energy on the light atoms and their neighbours. The defect's other atoms may have modes of their own, which are given apart, and only where they were calculated and lie over 2% above the bands. The point group is that of the atoms within about 3 Å of the defect, to 0.05 Å. Modes that it makes degenerate are given as one, at their mean, since the cell's shape and its k-points can split them, and can lower the point group too. Wavenumbers are harmonic unless they're called anharmonic, and are for each element's commonest isotope. Whether a mode shows in infrared absorption or Raman scattering isn't calculated. A light atom's force constants and own wavenumbers are with every other atom held, along its three principal axes, and aren't lines of a spectrum. Its quartiles are those of the wavenumbers among which its kinetic energy along that axis is shared once all atoms move. Inside the host's bands these are rough, since they rest mostly on the perfect crystal's force constants, and are no sharp lines. A small v is a vacancy.", "structure_in_r²SCAN": {"shape": "One In lies on a 4-fold site of Ga, with 4 N at 2.08 to 2.23 Å. One H lies between the sites, with 1 N at 1.03 Å. Those two atoms are 3.26 Å apart.", "point_group": "Cs", "atoms_Å": {"H#1": "0.000 0.000 0.000", "N#2": "-0.848 0.491 0.310", "In#3": "-2.681 1.546 1.033", "N#4": "0.504 -2.137 0.405"}, "largest_force_left_eV/Å": 0.007}, "electrons_in_r²SCAN": {"net_spin_μB": 0, "least_gap_within_one_spin_at_the_k_point_eV": 3.46, "energies_of_other_net_spins_above_it_unrelaxed_eV": {"2 μB": 3.42}}, "top_of_the_host's_phonon_bands_in_r²SCAN": "742 cm⁻¹, from the force constants of a perfect cell of 156 sites. Those lack the long-range field of the longest longitudinal optical waves, which may lie higher, or in a gap. Without that field a gap among the optical bands can also close, and a mode in it then isn't listed.", "local_modes": [{"r²SCAN_wavenumber_cm⁻¹": 3270, "degeneracy": 1, "lies": "341% above the host's phonon bands", "motion": "It mainly stretches N#2–H#1.", "shares_of_its_kinetic_energy": {"H#1": 0.93, "N#2": 0.07}, "moves_for_a_longest_of_1": {"H#1": "0.82 -0.47 -0.31", "N#2": "-0.06 0.03 0.02"}, "changes_of_bonds_with_those_moves": {"H#1–N#2": 1.07}, "direction_of_H#1's_move": "72° from the c axis", "isotopes_in_r²SCAN": [{"change": "D in place of H at H#1", "wavenumber_cm⁻¹": 2389, "shift_cm⁻¹": -880.6, "ratio_of_H's_to_D's": 1.369}, {"change": "¹⁵N in place of ¹⁴N at N#2", "wavenumber_cm⁻¹": 3263, "shift_cm⁻¹": -7.2}], "anharmonic_in_r²SCAN": {"fundamental_cm⁻¹": 3094, "change_from_the_harmonic_%": -5.4, "first_overtone_cm⁻¹": 6005, "fundamental_with_D_cm⁻¹": 2296, "ratio_of_H's_to_D's": 1.348, "change_in_N#2–H#1_in_Å_and_energy_in_eV": ["-0.267 2.578", "-0.133 0.450", "0.000 0.000", "0.133 0.245", "0.267 0.742", "0.400 1.279", "0.533 1.759"]}, "by_method_cm⁻¹": {"r²SCAN": 3270, "HSE06": 3305, "PBEsol": 3084, "RPBE": 3181, "r²SCAN in the larger cell": 3277}, "methods'_range_as_%_of_their_mean": 6.9}, {"r²SCAN_wavenumber_cm⁻¹": 915, "degeneracy": 1, "lies": "23% above the host's phonon bands", "motion": "H#1 moves across its bond to N#2: a bend, or wag.", "shares_of_its_kinetic_energy": {"H#1": 0.95}, "moves_for_a_longest_of_1": {"H#1": "0.32 -0.06 0.94"}, "direction_of_H#1's_move": "19° from the c axis", "isotopes_in_r²SCAN": [{"change": "D in place of H at H#1", "no_value": "It then mixes with other modes, or no longer counts as local."}], "by_method_cm⁻¹": {"r²SCAN": 915, "HSE06": 922, "PBEsol": 886, "RPBE": 890, "r²SCAN in the larger cell": 910}, "methods'_range_as_%_of_their_mean": 4.0}, {"r²SCAN_wavenumber_cm⁻¹": 892, "degeneracy": 1, "lies": "20% above the host's phonon bands", "motion": "H#1 moves across its bond to N#2: a bend, or wag.", "shares_of_its_kinetic_energy": {"H#1": 0.92}, "moves_for_a_longest_of_1": {"H#1": "-0.47 -0.88 0.10"}, "direction_of_H#1's_move": "84° from the c axis", "isotopes_in_r²SCAN": [{"change": "D in place of H at H#1", "no_value": "It then mixes with other modes, or no longer counts as local."}], "by_method_cm⁻¹": {"r²SCAN": 892, "HSE06": 899, "PBEsol": 866, "RPBE": 876, "r²SCAN in the larger cell": 893}, "methods'_range_as_%_of_their_mean": 3.7}, {"r²SCAN_wavenumber_cm⁻¹": 453, "degeneracy": 1, "lies": "in the gap between the host's phonon bands, from 342 to 538 cm⁻¹", "motion": "It's mostly a motion of other atoms, with under a tenth of its kinetic energy on H#1.", "shares_of_its_kinetic_energy": {"N#2": 0.76}, "moves_for_a_longest_of_1": {"H#1": "-0.18 -0.55 -0.02", "N#2": "0.58 0.81 -0.09", "N#4": "-0.07 0.13 -0.04"}, "isotopes_in_r²SCAN": [{"change": "¹⁵N in place of ¹⁴N at N#2", "wavenumber_cm⁻¹": 442, "shift_cm⁻¹": -11.8}]}, {"r²SCAN_wavenumber_cm⁻¹": 452, "degeneracy": 1, "lies": "in the gap between the host's phonon bands, from 342 to 538 cm⁻¹", "motion": "It's mostly a motion of other atoms, with under a tenth of its kinetic energy on H#1.", "shares_of_its_kinetic_energy": {"N#2": 0.78}, "moves_for_a_longest_of_1": {"H#1": "0.15 -0.05 0.36", "N#2": "-0.26 0.09 -0.96", "N#4": "-0.02 0.06 0.01"}, "isotopes_in_r²SCAN": [{"change": "¹⁵N in place of ¹⁴N at N#2", "wavenumber_cm⁻¹": 440, "shift_cm⁻¹": -12.1}]}, {"r²SCAN_wavenumber_cm⁻¹": 439, "degeneracy": 1, "lies": "in the gap between the host's phonon bands, from 342 to 538 cm⁻¹", "motion": "It's mostly a motion of other atoms, with under a tenth of its kinetic energy on H#1.", "shares_of_its_kinetic_energy": {"N#2": 0.8, "H#1": 0.06, "N#4": 0.02, "In#3": 0.02}, "moves_for_a_longest_of_1": {"H#1": "-0.83 0.41 0.34", "N#2": "-0.77 0.58 0.26", "In#3": "0.04 -0.02 -0.02", "N#4": "-0.04 0.16 -0.03"}, "isotopes_in_r²SCAN": [{"change": "D in place of H at H#1", "wavenumber_cm⁻¹": 427, "shift_cm⁻¹": -11.8, "ratio_of_H's_to_D's": 1.028}, {"change": "¹⁵N in place of ¹⁴N at N#2", "wavenumber_cm⁻¹": 427, "shift_cm⁻¹": -11.9}]}], "light_atoms_in_r²SCAN": [{"atom": "H#1", "neighbours_Å": {"N#2": 1.028}, "nearest_N_O_or_F_that_it_faces": "N#4, at 2.23 Å from it and 2.96 Å from N#2, with an angle of 126° at the H", "principal_axes": [{"axis": "-0.82 0.47 0.31", "force_constant_eV/Å²": 37.1, "own_wavenumber_cm⁻¹": 3162, "quartiles_cm⁻¹": [3270, 3270, 3270]}, {"axis": "0.31 -0.08 0.95", "force_constant_eV/Å²": 2.98, "own_wavenumber_cm⁻¹": 897, "quartiles_cm⁻¹": [910, 910, 910]}, {"axis": "0.48 0.88 -0.08", "force_constant_eV/Å²": 2.78, "own_wavenumber_cm⁻¹": 865, "quartiles_cm⁻¹": [890, 890, 890]}], "harmonic_zero_point_energy_saved_by_D_meV": 87}], "bonds_by_method_Å": {"H#1–N#2": {"r²SCAN": 1.028, "HSE06": 1.027, "PBEsol": 1.047, "RPBE": 1.036, "r²SCAN in the larger cell": 1.028}, "H#1···N#4": {"r²SCAN": 2.233, "HSE06": 2.23, "PBEsol": 2.207, "RPBE": 2.219, "r²SCAN in the larger cell": 2.237}}, "host_crystal": {"primitive_cell_Å": ["3.1839 0.0000 0.0000", "-1.5920 2.7574 0.0000", "0.0000 0.0000 5.1846"], "supercell_matrices": {"72 sites": [[-2, 1, 1], [2, -1, 1], [3, 3, 1]]}}, "run_times": ["r²SCAN relaxation, force constants and local modes, in VASP, in the small cell (73 atoms): 3,353 s on 16 vCPUs (Intel Xeon).", "HSE06 relaxation and displacements, in VASP, in the small cell (73 atoms): 2,072 s on 32 vCPUs (AMD EPYC).", "PBEsol relaxation and displacements, in VASP, in the small cell (73 atoms): 475 s on 16 vCPUs (AMD EPYC).", "RPBE relaxation and displacements, in VASP, in the small cell (73 atoms): 422 s on 16 vCPUs (Intel Xeon).", "r²SCAN relaxation and displacements, in VASP, in the main cell (157 atoms): 4,333 s on 16 vCPUs (AMD EPYC).", "r²SCAN single point at another spin, in VASP, in the small cell (73 atoms): 172 s on 16 vCPUs (Intel Xeon)."]}